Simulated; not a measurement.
{"formula": "Zr5InSb3", "space_group": "P6_3/mcm", "property": "plasma frequency and Fermi velocity", "method": {"name": "r²SCAN", "program": "The DFT code and BoltzTraP2 26.3.1", "known_error": "In our tests on 28 metals, its plasma frequencies missed the measured ones by 13% in the median and were mostly too high, most of all in the magnets Fe and FeSn, at 1.7 and 2.6 times the measured."}, "notes": ["BoltzTraP2 interpolated the bands from 768 irreducible k-points. The sums over the Fermi surface are at 300 K, without spin–orbit coupling. The plasma frequency is Drude's, unscreened. All electrons are taken to have one mean free path λ, which isn't calculated. Correlations that make electrons heavier are left out."], "values": {"plasma_frequency_eV": 2.24, "rms_fermi_velocity_1e5_m_per_s": 3.36, "resistivity_times_mean_free_path_1e-16_ohm_m2": 34.8, "lowest_plasma_frequency_eV": 2.23, "highest_plasma_frequency_eV": 2.27, "resistivity_times_mean_free_path_along_best_axis_1e-16_ohm_m2": 33.9, "resistivity_times_mean_free_path_along_worst_axis_1e-16_ohm_m2": 35.2}, "structure": {"cell": {"a": 8.791, "c": 5.906}, "sites": [["Zr", "4d", "1/3", "2/3", 0], ["Zr", "6g", 0.2822, 0, 0.25], ["In", "2b", 0, 0, 0], ["Sb", "6g", 0.6156, 0, 0.25]], "relaxed_in": "r²SCAN", "starting_structure": "a guess, made by putting other elements into another crystal's structure, and relaxing or resizing it with learned potentials"}, "ground_state": {"method": "r²SCAN", "program": "dft", "energy_above_hull_meV_per_atom": 6, "magnetic_order": "none"}, "notes_on_the_results": {"notes": ["The plasma frequency is 2.23 eV in the ab plane and 2.27 along c, with a root mean square of 2.24. On their own k-mesh, these sums have 0.37 states per eV and atom at the Fermi level.", "The resistivity times λ is 35.2 × 10⁻¹⁶ Ω m² in the ab plane and 33.9 along c, with a harmonic mean of 34.8."]}, "run_times": {"this_property": ["r²SCAN single point with band energies, 9 runs (18 atoms, 175 k-points): from 10 s (bands at 30 k-points) to 63 s (bands at 768 k-points) on 16 vCPUs (AMD EPYC), summing to 4.6 min.", "BoltzTraP2, band interpolation and Boltzmann transport, 5 runs (18 atoms, 9 bands): from 4 s (144 irreducible k-points) to 13 s (768 irreducible k-points) on 4 vCPUs (AMD EPYC), summing to 33 s.", "Together these used 76 vCPU-minutes."]}}